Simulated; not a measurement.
{"material": "Im-3m Nb(110) on Fddd Sc₂S₃(001)", "family": "metals on semiconductors and insulators", "design": {"substrate": "Sc2S3", "film": "Nb", "fit": 1}, "method": "One abrupt interface between two stoichiometric slabs in vacuum, at 0 K, with the film strained to the substrate. Indices are on the axes of each space group's standard setting. Each crystal was relaxed beforehand in r²SCAN+rVV10 in VASP. The learned potential PET-MAD ranked its faces and endings, and with D3 chose the arrangement, and but for magnetic metals and some other magnets set the film's thinning and inner displacements and each slab's far face, which DFT holds as they are. r²SCAN+rVV10 in our DFT code (PAW, 480 eV, dipole correction) relaxed up to 6 Å on each side of the interface, and the same atoms of each slab alone, for up to three pairs of endings. The values are those of the pair with the highest work of separation less the cost of its two cuts, which is the potential's less what the bare slabs gain in DFT. Band edges are those of the unstrained bulk crystals in HSE06, plus any spin–orbit shift from r²SCAN in VASP, lined up by the atoms' potentials in each slab's middle, and followed to the interface along any field there.", "check_against_measurements": {"summary": "The barriers were compared with published measurements on 249 pairs, whatever face was measured and with a pair's two barriers related by its measured gap, and were 0.45 eV off for electrons and 0.53 for holes (root mean square), with the largest misses on wide gaps. Their differences between two substrates under one metal beat predicting none, though for electrons only narrowly without the gaps of over 5 eV, but those between two metals on one substrate didn't: they were 0.44 eV off against 0.38, though 70% of those measured at 0.2 eV or more had the right sign. The works were compared with those of 62 pairs, mostly from liquid drops on ceramics or glass and then raised by 28% (the median by which the solid metals' calculated surface energies exceed their liquids' measured surface tensions), and were 0.76 J/m² too high on average, most of all on nitrides, SiC and diamond, and their differences were worse than predicting none (1.04 against 0.54 J/m²). The dipole is unchecked. Where two metals' barriers were calculated to differ by 0.65 eV or more, the measured difference was typically a third of that, so a ranking of metals is the calculation's, and may not hold in real contacts. The 25 electron barriers that were calculated at 0.6 eV or less, with 1.5 eV or more for holes, were 0.5 eV too low on average. About a fifth of the library was added after this comparison: most of its magnets, ordered alloys and semimetals, every crystal of over 24 atoms, and those with Pr, Nd or a noble gas. Eleven electron barriers with those metals, seven of them Cr's, were then 0.77 eV off, or 0.43 without Cr on BN, which was 2.2 eV too low. Three more were stopped unfinished.", "properties": {"electron barrier": {"bar": "missed, with an error in a change of substrate of 0.63 eV, against a bar of 0.40 and 1.31 for predicting no change", "least_change_taken_as_resolved": "0.65 eV"}, "hole barrier": {"bar": "missed, with an error in a change of substrate of 0.80 eV, against a bar of 0.40 and 1.71 for predicting no change", "least_change_taken_as_resolved": "0.8 eV"}}, "failed": {"a barrier's change between two metals on one substrate": "an error of 0.44 eV, against a bar of 0.40 and 0.38 for predicting no change", "work of separation": "an error in a change of 1.04 J/m², against a bar of 0.45 and 0.54 for predicting no change"}}, "known_limit": "Against measurements of liquid metals on crystals with a gap, this method's works of separation did worse than predicting no change. They are those of ideal, clean faces, and can be many times the measured ones, above all on diamond, SiC and nitrides. Our DFT code often warns that a k-mesh, which is shifted off Γ, lacks the crystal's symmetry. For 107 bulk crystals with that warning, the HSE06 gaps were within 0.1 eV of VASP's. Its effect on the slabs is untested.", "warnings": ["Nothing tests how far the two crystals would react in time, or whether this interface could be grown. Other faces, endings or oxygen contents can give very different values."], "caution": "Some of these results are doubtful; see the notes after them.", "substrate": {"formula": "Sc2S3", "space_group": "Fddd", "lattice_lengths_A": [7.385, 10.382, 22.053], "face": "(001)", "cells_in_the_ending": 1, "outer_planes_before_relaxing": "ScS₂, Sc₂S₂ at 1.8 Å", "on_the_relaxed_bare_face": "each element's outermost atom lies at a depth of 0.0 Å for S and 0.3 Å for Sc", "hse06_gap_eV": 1.93, "r2scan_rvv10_gap_without_spin_orbit_coupling_eV": 1.31, "spin_orbit_coupling_included": false, "bare_ionisation_energy_eV": 6.01, "bare_electron_affinity_eV": 4.08}, "film": {"formula": "Nb", "space_group": "Im-3m", "lattice_lengths_A": [3.294, 3.294, 3.294], "face": "(110)", "cells_in_the_ending": 1, "outer_planes_before_relaxing": "Nb, Nb at 2.3 Å", "note": "The lattice lengths are the unstrained crystal's, and the bare levels the strained film's.", "bare_work_function_eV": 4.67}, "fit": "10 cells of Nb(110) on 2 of Sc₂S₃(001), with [001] along [110], in 76.7 Å² and 130 atoms; the film is strained by +4.2% and −4.2% in the plane and −0.4% along its normal", "values": {"electron_barrier_eV": 0.21, "hole_barrier_eV": 1.72, "work_of_separation_J_per_m2": 2.01, "shortest_distance_across_A": 2.52, "interface_dipole_eV": 0.38}, "standard_errors": {"electron_barrier_eV": 0.2, "hole_barrier_eV": 0.2, "interface_dipole_eV": 0.2}, "definitions": {"electron_barrier_eV": "The substrate's conduction edge less the Fermi level.", "hole_barrier_eV": "The Fermi level less the substrate's valence edge.", "work_of_separation_J_per_m2": "The energy to part the interface into two relaxed slabs, with the film still strained.", "shortest_distance_across_A": "The shortest distance between an atom of the substrate and one of the film.", "interface_dipole_eV": "How far joining raises the film's levels against the substrate's, from where a common vacuum level puts them.", "standard_errors": "Rough allowances for tied endings, a field in a slab, charge in r²SCAN's bands or a semimetal's gap on the k-mesh. They aren't statistical, and leave out the method's own error."}, "search": ["the learned potential PET-MAD, with D3's dispersion, relaxed 32 placings, and has a work of separation of 2.17 J/m² for this one", "Sc₂S₃ ends, before relaxing and in one cell of its face, in ScS₂, Sc₂S₂ at 1.8 Å"], "other_endings": [], "bonding": "shortest distance across 2.52 Å (Nb–S, the film's atom first); contacts within 1.17 times their covalent radii and 0.7 Å of both atoms' shortest: Nb–S 15.6 per nm² at 2.52–2.79 Å, Nb–Sc 7.8 per nm² at 2.87–3.31 Å", "structure": {"cell_A": [[6.371, 0.0, 0.0], [-2.191, 12.036, 0.0], [0.0, 0.0, 44.8]], "symbols": "Sc S S Sc S S Sc S S Sc Sc S S Sc S S Sc S S Sc Sc S S Sc S S Sc S S Sc Sc S S Sc S S Sc S S Sc Sc S S Sc S S Sc S S Sc Sc S S Sc S S Sc S S Sc Sc S S Sc S S Sc S S Sc Sc S S Sc S S Sc S S Sc Nb Nb Nb Nb Nb Nb Nb Nb Nb Nb Nb Nb Nb Nb Nb Nb Nb Nb Nb Nb Nb Nb Nb Nb Nb Nb Nb Nb Nb Nb Nb Nb Nb Nb Nb Nb Nb Nb Nb Nb Nb Nb Nb Nb Nb Nb Nb Nb Nb Nb", "substrate_atoms": 80, "positions_from_the_learned_potential_A": [[4.23, 3.01, 6.97], [-0.17, 4.43, 6.7], [2.26, 1.59, 6.71], [1.04, 3.01, 8.44], [5.28, 1.5, 8.57], [3.17, 4.52, 8.57], [5.27, 6.02, 8.48], [2.13, 1.57, 10.31], [-0.04, 4.45, 10.31], [4.23, 3.01, 10.42], [1.04, 3.01, 12.18], [3.16, 4.45, 12.24], [5.3, 1.57, 12.24], [6.37, 0.0, 13.98], [0.01, 4.47, 14.03], [2.08, 1.55, 14.03], [4.23, 3.01, 14.08], [5.36, 1.48, 15.82], [3.1, 4.54, 15.82], [1.04, 3.01, 15.88], [6.37, 0.0, 17.7], [2.05, 1.53, 17.76], [0.04, 4.49, 17.76], [3.19, 0.0, 19.49], [3.13, 4.56, 19.54], [5.33, 1.46, 19.54], [1.04, 3.01, 19.6], [-0.03, 4.58, 21.33], [2.12, 1.44, 21.33], [-0.0, 0.0, 21.39], [0.99, 12.04, 23.14], [5.31, 1.44, 23.29], [3.16, 4.58, 23.34], [4.28, 3.01, 24.99], [2.13, 1.53, 24.98], [0.0, 4.48, 24.93], [2.09, 6.02, 25.13], [3.39, 4.46, 27.02], [5.29, 1.48, 27.02], [-1.09, 6.01, 26.52], [-0.05, 9.03, 6.97], [1.92, 10.45, 6.7], [4.35, 7.61, 6.71], [3.13, 9.03, 8.44], [1.0, 7.52, 8.57], [-1.11, 10.53, 8.57], [3.18, 0.0, 8.48], [4.22, 7.59, 10.31], [2.05, 10.47, 10.31], [-0.05, 9.03, 10.42], [3.13, 9.03, 12.18], [-1.12, 10.47, 12.24], [1.02, 7.59, 12.24], [2.09, 6.02, 13.98], [2.1, 10.48, 14.03], [4.17, 7.57, 14.03], [-0.05, 9.03, 14.08], [1.08, 7.5, 15.82], [-1.18, 10.55, 15.82], [3.13, 9.03, 15.88], [2.09, 6.02, 17.7], [4.14, 7.54, 17.76], [2.13, 10.51, 17.76], [5.27, 6.02, 19.49], [-1.15, 10.58, 19.54], [1.05, 7.48, 19.54], [3.13, 9.03, 19.6], [2.06, 10.6, 21.33], [4.2, 7.46, 21.33], [2.09, 6.02, 21.39], [-1.1, 6.02, 23.13], [1.03, 7.45, 23.34], [-1.13, 10.59, 23.3], [-0.09, 9.03, 24.99], [4.18, 7.55, 24.94], [2.05, 10.51, 24.98], [0.0, 0.0, 25.07], [-1.12, 10.56, 27.03], [0.79, 7.57, 27.03], [3.19, 0.0, 26.58], [2.21, 3.6, 38.1], [3.8, 3.6, 35.88], [2.21, 3.6, 33.55], [3.78, 3.61, 31.19], [2.08, 3.54, 28.95], [1.97, 8.42, 38.1], [3.56, 8.42, 35.88], [1.97, 8.42, 33.55], [3.62, 8.44, 31.22], [2.11, 8.48, 28.95], [3.68, 6.01, 38.1], [-1.09, 6.01, 35.88], [3.69, 6.01, 33.55], [-1.09, 6.01, 31.22], [3.68, 6.09, 29.04], [5.39, 3.6, 38.1], [0.62, 3.6, 35.88], [5.4, 3.6, 33.55], [0.57, 3.59, 31.22], [5.34, 3.6, 28.76], [3.92, 1.19, 38.1], [5.52, 1.2, 35.88], [3.93, 1.19, 33.55], [5.53, 1.21, 31.18], [3.85, 1.22, 29.13], [3.44, 10.82, 38.1], [-1.33, 10.83, 35.88], [3.45, 10.82, 33.55], [-1.35, 10.81, 31.18], [3.42, 10.86, 28.84], [-1.22, 8.42, 38.1], [0.38, 8.42, 35.88], [-1.21, 8.42, 33.55], [0.41, 8.41, 31.18], [-1.16, 8.42, 28.76], [0.49, 6.01, 38.1], [2.09, 6.01, 35.88], [0.5, 6.01, 33.55], [2.09, 6.01, 31.23], [0.51, 5.93, 29.04], [0.73, 1.19, 38.1], [2.33, 1.2, 35.88], [0.74, 1.19, 33.55], [2.28, 1.2, 31.3], [0.76, 1.16, 28.83], [0.26, 10.82, 38.1], [1.85, 10.83, 35.88], [0.26, 10.82, 33.55], [1.9, 10.83, 31.3], [0.33, 10.81, 29.13]], "relaxed_positions_A": [[4.23, 3.01, 6.97], [-0.17, 4.43, 6.7], [2.26, 1.59, 6.71], [1.04, 3.01, 8.44], [5.28, 1.5, 8.57], [3.17, 4.52, 8.57], [5.27, 6.02, 8.48], [2.13, 1.57, 10.31], [-0.04, 4.45, 10.31], [4.23, 3.01, 10.42], [1.04, 3.01, 12.18], [3.16, 4.45, 12.24], [5.3, 1.57, 12.24], [6.37, 0.0, 13.98], [0.01, 4.47, 14.03], [2.08, 1.55, 14.03], [4.23, 3.01, 14.08], [5.36, 1.48, 15.82], [3.1, 4.54, 15.82], [1.04, 3.01, 15.88], [6.37, 0.0, 17.7], [2.05, 1.53, 17.76], [0.04, 4.49, 17.76], [3.19, 0.0, 19.49], [3.13, 4.56, 19.54], [5.33, 1.46, 19.54], [1.04, 3.01, 19.6], [-0.03, 4.58, 21.33], [2.12, 1.44, 21.33], [0.0, 0.0, 21.39], [0.99, 12.04, 23.14], [5.3, 1.45, 23.28], [3.15, 4.58, 23.32], [4.26, 3.02, 25.0], [2.11, 1.53, 24.97], [-0.01, 4.49, 24.93], [2.09, 6.02, 25.13], [3.35, 4.48, 27.03], [5.3, 1.54, 27.0], [-1.1, 6.01, 26.54], [-0.05, 9.03, 6.97], [1.92, 10.45, 6.7], [4.35, 7.61, 6.71], [3.13, 9.03, 8.44], [1.0, 7.52, 8.57], [-1.11, 10.53, 8.57], [3.18, 0.0, 8.48], [4.22, 7.59, 10.31], [2.05, 10.47, 10.31], [-0.05, 9.03, 10.42], [3.13, 9.03, 12.18], [-1.12, 10.47, 12.24], [1.02, 7.59, 12.24], [2.09, 6.02, 13.98], [2.1, 10.48, 14.03], [4.17, 7.57, 14.03], [-0.05, 9.03, 14.08], [1.08, 7.5, 15.82], [-1.18, 10.55, 15.82], [3.13, 9.03, 15.88], [2.09, 6.02, 17.7], [4.14, 7.54, 17.76], [2.13, 10.51, 17.76], [5.27, 6.02, 19.49], [-1.15, 10.58, 19.54], [1.05, 7.48, 19.54], [3.13, 9.03, 19.6], [2.06, 10.6, 21.33], [4.2, 7.46, 21.33], [2.09, 6.02, 21.39], [-1.1, 6.02, 23.14], [1.03, 7.46, 23.32], [-1.12, 10.58, 23.28], [-0.08, 9.02, 25.0], [4.19, 7.55, 24.93], [2.07, 10.51, 24.97], [-0.0, 0.0, 25.05], [-1.12, 10.5, 27.01], [0.83, 7.55, 27.03], [3.19, 0.0, 26.57], [2.21, 3.6, 38.13], [3.8, 3.6, 35.9], [2.21, 3.6, 33.57], [3.76, 3.61, 31.2], [2.06, 3.52, 28.97], [1.97, 8.41, 38.13], [3.56, 8.42, 35.9], [1.97, 8.42, 33.57], [3.63, 8.45, 31.26], [2.12, 8.49, 28.97], [3.68, 6.01, 38.13], [-1.09, 6.01, 35.9], [3.69, 6.01, 33.57], [-1.09, 6.01, 31.26], [3.69, 6.09, 29.03], [5.39, 3.6, 38.13], [0.62, 3.6, 35.9], [5.4, 3.6, 33.57], [0.55, 3.56, 31.26], [5.32, 3.59, 28.79], [3.92, 1.19, 38.13], [5.52, 1.2, 35.9], [3.92, 1.19, 33.57], [5.51, 1.2, 31.23], [3.83, 1.18, 29.1], [3.44, 10.82, 38.13], [-1.33, 10.83, 35.9], [3.45, 10.82, 33.57], [-1.32, 10.82, 31.23], [3.44, 10.82, 28.86], [-1.22, 8.41, 38.13], [0.38, 8.42, 35.9], [-1.21, 8.42, 33.57], [0.42, 8.41, 31.21], [-1.14, 8.43, 28.79], [0.49, 6.01, 38.13], [2.09, 6.01, 35.9], [0.5, 6.01, 33.57], [2.09, 6.01, 31.23], [0.49, 5.93, 29.03], [0.73, 1.19, 38.13], [2.33, 1.2, 35.9], [0.74, 1.19, 33.57], [2.27, 1.19, 31.32], [0.74, 1.2, 28.85], [0.25, 10.82, 38.13], [1.85, 10.83, 35.9], [0.26, 10.82, 33.57], [1.91, 10.83, 31.32], [0.35, 10.84, 29.1]], "largest_force_eV_per_A": 0.055}, "notes_on_the_results": {"warnings": ["The Fermi level has reached r²SCAN's own conduction band, whose carriers hold it back, so the barriers are less sure. The edges are read just behind the relaxed atoms."]}, "run_times": ["structure search with the learned potential PET-MAD and D3 (130 atoms): 103 s on 16 vCPUs (AMD EPYC).", "r²SCAN+rVV10 potentials and edges of a bulk crystal in our DFT code (20 atoms): 6 s on 16 vCPUs (AMD EPYC).", "HSE06 band edges of a bulk crystal in our DFT code (20 atoms): 10 s on 60 vCPUs (AMD EPYC).", "r²SCAN+rVV10 relaxation of a slab in our DFT code, 3 runs (50 to 130 atoms): 118 to 393 s each on 16 vCPUs (Intel Xeon).", "r²SCAN+rVV10 single point of a slab in our DFT code (130 atoms): 302 s on 60 vCPUs (Intel Xeon).", "r²SCAN+rVV10 single point of a slab in our DFT code, 2 runs (50 to 80 atoms): 82 to 165 s each on 16 vCPUs (Intel Xeon)."]}